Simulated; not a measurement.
{"material": "P-62m TaN(10-11) on P2₁/m ZrSe₃(001)", "family": "metals on semiconductors and insulators", "design": {"substrate": "ZrSe3", "film": "TaN", "fit": 1}, "method": "One abrupt interface between two stoichiometric slabs in vacuum, at 0 K, with the film strained to the substrate. Indices are on the axes of each space group's standard setting. Each crystal was relaxed beforehand in r²SCAN+rVV10 in VASP. The learned potential PET-MAD ranked its faces and endings, and with D3 chose the arrangement, and but for magnetic metals and some other magnets set the film's thinning and inner displacements and each slab's far face, which DFT holds as they are. r²SCAN+rVV10 in our DFT code (PAW, 480 eV, dipole correction) relaxed up to 6 Å on each side of the interface, and the same atoms of each slab alone, for up to three pairs of endings. The values are those of the pair with the highest work of separation less the cost of its two cuts, which is the potential's less what the bare slabs gain in DFT. Band edges are those of the unstrained bulk crystals in HSE06, plus any spin–orbit shift from r²SCAN in VASP, lined up by the atoms' potentials in each slab's middle, and followed to the interface along any field there.", "check_against_measurements": {"summary": "The barriers were compared with published measurements on 249 pairs, whatever face was measured and with a pair's two barriers related by its measured gap, and were 0.45 eV off for electrons and 0.53 for holes (root mean square), with the largest misses on wide gaps. Their differences between two substrates under one metal beat predicting none, though for electrons only narrowly without the gaps of over 5 eV, but those between two metals on one substrate didn't: they were 0.44 eV off against 0.38, though 70% of those measured at 0.2 eV or more had the right sign. The works were compared with those of 62 pairs, mostly from liquid drops on ceramics or glass and then raised by 28% (the median by which the solid metals' calculated surface energies exceed their liquids' measured surface tensions), and were 0.76 J/m² too high on average, most of all on nitrides, SiC and diamond, and their differences were worse than predicting none (1.04 against 0.54 J/m²). The dipole is unchecked. Where two metals' barriers were calculated to differ by 0.65 eV or more, the measured difference was typically a third of that, so a ranking of metals is the calculation's, and may not hold in real contacts. The 25 electron barriers that were calculated at 0.6 eV or less, with 1.5 eV or more for holes, were 0.5 eV too low on average. About a fifth of the library was added after this comparison: most of its magnets, ordered alloys and semimetals, every crystal of over 24 atoms, and those with Pr, Nd or a noble gas. Eleven electron barriers with those metals, seven of them Cr's, were then 0.77 eV off, or 0.43 without Cr on BN, which was 2.2 eV too low. Three more were stopped unfinished.", "properties": {"electron barrier": {"bar": "missed, with an error in a change of substrate of 0.63 eV, against a bar of 0.40 and 1.31 for predicting no change", "least_change_taken_as_resolved": "0.65 eV"}, "hole barrier": {"bar": "missed, with an error in a change of substrate of 0.80 eV, against a bar of 0.40 and 1.71 for predicting no change", "least_change_taken_as_resolved": "0.8 eV"}}, "failed": {"a barrier's change between two metals on one substrate": "an error of 0.44 eV, against a bar of 0.40 and 0.38 for predicting no change", "work of separation": "an error in a change of 1.04 J/m², against a bar of 0.45 and 0.54 for predicting no change"}}, "known_limit": "Against measurements of liquid metals on crystals with a gap, this method's works of separation did worse than predicting no change. They are those of ideal, clean faces, and can be many times the measured ones, above all on diamond, SiC and nitrides.", "warnings": ["Nothing tests how far the two crystals would react in time, or whether this interface could be grown. Other faces, endings or oxygen contents can give very different values."], "caution": "Some of these results are doubtful; see the notes after them.", "substrate": {"formula": "ZrSe3", "space_group": "P2_1/m", "lattice_lengths_A": [5.418, 3.761, 9.544], "face": "(001)", "cells_in_the_ending": 1, "outer_planes_before_relaxing": "Se₂, Zr at 1.7 Å, Se at 2.6 Å", "on_the_relaxed_bare_face": "each element's outermost atom lies at a depth of 0.0 Å for Se and 1.6 Å for Zr", "hse06_gap_eV": 0.95, "r2scan_rvv10_gap_without_spin_orbit_coupling_eV": 0.56, "spin_orbit_coupling_included": true, "bare_ionisation_energy_eV": 5.69, "bare_electron_affinity_eV": 4.74}, "film": {"formula": "TaN", "space_group": "P-62m", "lattice_lengths_A": [5.193, 5.193, 2.905], "face": "(10-11)", "cells_in_the_ending": 1, "outer_planes_before_relaxing": "N, Ta at 0.6 Å, TaN at 1.0 Å, Ta at 1.4 Å", "on_the_relaxed_bare_face": "each element's outermost atom lies at a depth of 0.0 Å for N and 0.6 Å for Ta", "note": "The lattice lengths are the unstrained crystal's, and the bare levels the strained film's.", "bare_work_function_eV": 4.11}, "fit": "3 cells of TaN(10-11) on 4 of ZrSe₃(001), with [1-10-1] along [1-20], in 81.5 Å² and 186 atoms; the film is strained by +1.2% and −3.4% in the plane and +0.9% along its normal", "values": {"electron_barrier_eV": 0.16, "hole_barrier_eV": 0.78, "work_of_separation_J_per_m2": 1.2, "shortest_distance_across_A": 2.59, "interface_dipole_eV": -0.8}, "standard_errors": {"electron_barrier_eV": 0.2, "hole_barrier_eV": 0.2, "interface_dipole_eV": 0.2}, "definitions": {"electron_barrier_eV": "The substrate's conduction edge less the Fermi level.", "hole_barrier_eV": "The Fermi level less the substrate's valence edge.", "work_of_separation_J_per_m2": "The energy to part the interface into two relaxed slabs, with the film still strained.", "shortest_distance_across_A": "The shortest distance between an atom of the substrate and one of the film.", "interface_dipole_eV": "How far joining raises the film's levels against the substrate's, from where a common vacuum level puts them.", "standard_errors": "Rough allowances for tied endings, a field in a slab, charge in r²SCAN's bands or a semimetal's gap on the k-mesh. They aren't statistical, and leave out the method's own error."}, "search": ["the learned potential PET-MAD, with D3's dispersion, relaxed 32 placings, and has a work of separation of 1.21 J/m² for this one", "ZrSe₃ ends, before relaxing and in one cell of its face, in Se₂, Zr at 1.7 Å, Se at 2.6 Å", "TaN ends, before relaxing and in one cell of its face, in N, Ta at 0.6 Å, TaN at 1.0 Å, Ta at 1.4 Å"], "other_endings": [], "bonding": "shortest distance across 2.59 Å (Ta–Se, the film's atom first); contacts within 1.17 times their covalent radii and 0.7 Å of both atoms' shortest: Ta–Se 8.6 per nm² at 2.59–3.34 Å", "structure": {"cell_A": [[7.522, 5.418, 0.0], [-7.522, 5.418, 0.0], [0.0, 0.0, 53.76]], "symbols": "Se Se Zr Se Se Zr Se Se Se Se Zr Se Se Zr Se Se Se Se Zr Se Se Zr Se Se Se Se Zr Se Se Zr Se Se Se Se Zr Se Se Zr Se Se Se Se Zr Se Se Zr Se Se Se Se Zr Se Se Zr Se Se Se Se Zr Se Se Zr Se Se Se Se Zr Se Se Zr Se Se Se Se Zr Se Se Zr Se Se Se Se Zr Se Se Zr Se Se Se Se Zr Se Se Zr Se Se N Ta Ta N Ta N N Ta Ta N Ta N N Ta Ta N Ta N N Ta Ta N Ta N N Ta Ta N Ta N N Ta Ta N Ta N N Ta Ta N Ta N N Ta Ta N Ta N N Ta Ta N Ta N N Ta Ta N Ta N N Ta Ta N Ta N N Ta Ta N Ta N N Ta Ta N Ta N N Ta Ta N Ta N N Ta Ta N Ta N", "substrate_atoms": 96, "positions_from_the_learned_potential_A": [[4.7, 5.23, 7.35], [-2.83, 7.57, 7.38], [-0.94, 6.4, 9.0], [-0.94, 9.11, 9.99], [-2.82, 6.4, 10.98], [4.7, 3.69, 11.97], [-0.94, 7.91, 13.57], [6.58, 4.84, 13.63], [-2.82, 6.47, 16.81], [4.7, 3.41, 16.87], [-0.94, 7.63, 18.47], [6.58, 4.92, 19.44], [-2.82, 7.63, 20.46], [4.7, 4.92, 21.43], [-0.94, 9.14, 23.04], [-0.94, 6.08, 23.09], [-2.82, 7.71, 26.27], [4.7, 4.64, 26.33], [-0.94, 8.86, 27.94], [-0.94, 6.19, 28.93], [4.67, 3.5, 29.96], [-2.83, 6.31, 30.87], [6.69, 5.21, 32.46], [-0.94, 7.53, 32.63], [0.94, 5.23, 7.35], [0.93, 2.16, 7.38], [-4.7, 6.4, 9.0], [2.82, 3.69, 9.99], [0.94, 0.98, 10.98], [0.94, 3.69, 11.97], [2.82, 2.49, 13.57], [2.82, 4.84, 13.63], [0.94, 1.06, 16.81], [0.94, 3.41, 16.87], [2.82, 2.21, 18.47], [2.82, 4.92, 19.44], [0.94, 2.21, 20.46], [0.94, 4.92, 21.43], [2.82, 3.72, 23.04], [-4.7, 6.08, 23.09], [0.94, 2.29, 26.27], [0.94, 4.64, 26.33], [2.82, 3.45, 27.94], [-4.67, 6.18, 28.88], [0.91, 3.47, 29.96], [1.04, 0.82, 30.86], [2.74, 5.02, 32.51], [2.45, 2.25, 32.85], [-6.58, 5.23, 7.35], [0.93, 7.57, 7.38], [2.82, 6.4, 9.0], [-4.7, 3.69, 9.99], [0.94, 6.4, 10.98], [0.94, 9.11, 11.97], [2.82, 7.91, 13.57], [-4.7, 4.84, 13.63], [0.94, 6.47, 16.81], [0.94, 8.83, 16.87], [2.82, 7.63, 18.47], [-4.7, 4.92, 19.44], [0.94, 7.63, 20.46], [-6.58, 4.92, 21.43], [-4.7, 3.72, 23.04], [2.82, 6.08, 23.09], [0.94, 7.71, 26.27], [0.94, 10.06, 26.33], [-4.7, 3.45, 27.94], [2.82, 6.16, 28.93], [0.94, 8.91, 29.91], [0.96, 6.28, 30.91], [-4.63, 4.94, 32.26], [2.86, 7.58, 32.51], [-2.82, 5.23, 7.35], [-2.83, 2.16, 7.38], [-0.94, 0.98, 9.0], [-0.94, 3.69, 9.99], [4.7, 6.4, 10.98], [-2.82, 3.69, 11.97], [-0.94, 2.49, 13.57], [-0.94, 4.84, 13.63], [4.7, 6.47, 16.81], [-2.82, 3.41, 16.87], [-0.94, 2.21, 18.47], [-0.94, 4.92, 19.44], [-2.82, 2.21, 20.46], [-2.82, 4.92, 21.43], [-0.94, 3.72, 23.04], [6.58, 6.08, 23.09], [-2.82, 2.29, 26.27], [-2.82, 4.64, 26.33], [-0.94, 3.45, 27.94], [-0.94, 0.76, 28.97], [-2.77, 3.45, 29.93], [4.64, 6.2, 30.91], [-0.97, 5.12, 32.37], [-1.65, 2.43, 33.8], [-2.17, 6.57, 46.41], [-1.25, 8.21, 45.79], [-6.29, 5.05, 45.51], [-4.3, 4.86, 45.58], [1.25, 6.9, 45.1], [0.34, 8.87, 44.54], [-2.19, 8.02, 44.0], [-1.23, 9.86, 43.46], [-1.25, 6.48, 43.07], [0.75, 6.5, 43.04], [1.27, 8.57, 42.64], [0.32, 10.41, 42.08], [-4.7, 4.16, 41.55], [1.28, 6.01, 40.99], [-1.26, 8.07, 40.58], [0.73, 8.07, 40.58], [-6.25, 4.72, 40.16], [-2.19, 6.56, 39.61], [-4.7, 5.73, 39.08], [1.27, 7.58, 38.53], [-1.27, 9.63, 38.13], [0.72, 9.66, 38.12], [-1.23, 6.28, 37.7], [-2.19, 8.11, 37.17], [0.33, 7.28, 36.63], [1.26, 9.24, 36.09], [-3.74, 5.65, 35.69], [-1.77, 5.81, 35.63], [-1.21, 7.91, 35.3], [-4.71, 4.17, 34.86], [2.85, 6.57, 46.41], [-3.76, 2.79, 45.79], [-1.27, 5.05, 45.51], [0.71, 4.86, 45.58], [-1.25, 1.48, 45.1], [-2.17, 3.45, 44.54], [2.83, 8.02, 44.0], [-3.74, 4.45, 43.46], [3.76, 6.48, 43.07], [5.77, 6.5, 43.04], [-1.23, 3.15, 42.64], [-2.19, 4.99, 42.08], [0.31, 4.16, 41.55], [6.3, 6.01, 40.99], [3.75, 8.07, 40.58], [-1.78, 2.66, 40.58], [-1.23, 4.71, 40.17], [2.82, 6.57, 39.62], [0.31, 5.74, 39.09], [-1.22, 2.16, 38.52], [-3.75, 4.23, 38.1], [-1.75, 4.21, 38.12], [3.8, 6.29, 37.7], [2.82, 8.12, 37.18], [-2.14, 1.83, 36.58], [-1.17, 3.8, 36.06], [1.3, 5.72, 35.71], [3.27, 5.82, 35.67], [3.75, 7.87, 35.28], [0.44, 4.23, 34.83], [0.34, 1.16, 46.41], [1.26, 2.79, 45.79], [3.74, 5.05, 45.51], [5.73, 4.86, 45.58], [-3.76, 6.9, 45.1], [2.85, 3.45, 44.54], [0.32, 2.61, 44.0], [1.28, 4.45, 43.46], [1.26, 1.06, 43.07], [-4.26, 6.5, 43.04], [3.78, 3.15, 42.64], [2.82, 4.99, 42.08], [5.33, 4.16, 41.55], [-3.73, 6.01, 40.99], [1.24, 2.65, 40.58], [3.24, 2.66, 40.58], [3.79, 4.72, 40.17], [0.32, 1.15, 39.61], [5.34, 5.73, 39.08], [-3.74, 7.56, 38.51], [1.26, 4.24, 38.12], [3.26, 4.22, 38.15], [-6.25, 6.3, 37.68], [0.33, 2.72, 37.15], [-4.65, 7.28, 36.56], [3.81, 3.83, 36.11], [6.25, 5.72, 35.37], [-6.83, 5.86, 35.63], [1.35, 2.51, 35.25], [5.28, 4.09, 34.78]], "relaxed_positions_A": [[4.7, 5.23, 7.35], [-2.83, 7.57, 7.38], [-0.94, 6.4, 9.0], [-0.94, 9.11, 9.99], [-2.82, 6.4, 10.98], [4.7, 3.69, 11.97], [-0.94, 7.91, 13.57], [6.58, 4.84, 13.63], [-2.82, 6.47, 16.81], [4.7, 3.41, 16.87], [-0.94, 7.63, 18.47], [6.58, 4.92, 19.44], [-2.82, 7.63, 20.46], [4.7, 4.92, 21.43], [-0.94, 9.14, 23.04], [-0.94, 6.08, 23.09], [-2.82, 7.71, 26.27], [4.7, 4.64, 26.33], [-0.94, 8.86, 27.94], [-0.95, 6.19, 28.94], [4.67, 3.48, 29.95], [-2.85, 6.28, 30.89], [6.67, 5.18, 32.33], [-0.92, 7.51, 32.66], [0.94, 5.23, 7.35], [0.93, 2.16, 7.38], [-4.7, 6.4, 9.0], [2.82, 3.69, 9.99], [0.94, 0.98, 10.98], [0.94, 3.69, 11.97], [2.82, 2.49, 13.57], [2.82, 4.84, 13.63], [0.94, 1.06, 16.81], [0.94, 3.41, 16.87], [2.82, 2.21, 18.47], [2.82, 4.92, 19.44], [0.94, 2.21, 20.46], [0.94, 4.92, 21.43], [2.82, 3.72, 23.04], [-4.7, 6.08, 23.09], [0.94, 2.29, 26.27], [0.94, 4.64, 26.33], [2.82, 3.45, 27.94], [-4.65, 6.17, 28.85], [0.91, 3.46, 29.96], [1.0, 0.77, 30.79], [2.77, 4.94, 32.5], [2.54, 2.12, 32.78], [-6.58, 5.23, 7.35], [0.93, 7.57, 7.38], [2.82, 6.4, 9.0], [-4.7, 3.69, 9.99], [0.94, 6.4, 10.98], [0.94, 9.11, 11.97], [2.82, 7.91, 13.57], [-4.7, 4.84, 13.63], [0.94, 6.47, 16.81], [0.94, 8.83, 16.87], [2.82, 7.63, 18.47], [-4.7, 4.92, 19.44], [0.94, 7.63, 20.46], [-6.58, 4.92, 21.43], [-4.7, 3.72, 23.04], [2.82, 6.08, 23.09], [0.94, 7.71, 26.27], [0.94, 10.06, 26.33], [-4.7, 3.45, 27.94], [2.8, 6.16, 28.92], [0.94, 8.88, 29.9], [0.96, 6.24, 30.92], [-4.7, 4.93, 32.28], [2.84, 7.55, 32.54], [-2.82, 5.23, 7.35], [-2.83, 2.16, 7.38], [-0.94, 0.98, 9.0], [-0.94, 3.69, 9.99], [4.7, 6.4, 10.98], [-2.82, 3.69, 11.97], [-0.94, 2.49, 13.57], [-0.94, 4.84, 13.63], [4.7, 6.47, 16.81], [-2.82, 3.41, 16.87], [-0.94, 2.21, 18.47], [-0.94, 4.92, 19.44], [-2.82, 2.21, 20.46], [-2.82, 4.92, 21.43], [-0.94, 3.72, 23.04], [6.58, 6.08, 23.09], [-2.82, 2.29, 26.27], [-2.82, 4.64, 26.33], [-0.94, 3.45, 27.94], [-0.98, 0.76, 28.9], [-2.78, 3.45, 29.96], [4.66, 6.17, 30.92], [-0.99, 5.1, 32.4], [-1.61, 2.36, 33.85], [-2.14, 6.56, 46.45], [-1.22, 8.19, 45.83], [-6.26, 5.03, 45.55], [-4.27, 4.85, 45.62], [1.28, 6.88, 45.14], [0.37, 8.86, 44.58], [-2.16, 8.01, 44.04], [-1.2, 9.85, 43.5], [-1.22, 6.46, 43.11], [0.78, 6.49, 43.08], [1.3, 8.55, 42.68], [0.35, 10.39, 42.12], [-4.67, 4.15, 41.59], [1.31, 5.99, 41.03], [-1.23, 8.06, 40.62], [0.76, 8.06, 40.62], [-6.22, 4.71, 40.21], [-2.18, 6.55, 39.65], [-4.69, 5.73, 39.13], [1.29, 7.58, 38.57], [-1.22, 9.63, 38.17], [0.78, 9.64, 38.17], [-1.22, 6.28, 37.74], [-2.19, 8.12, 37.22], [0.33, 7.28, 36.68], [1.29, 9.21, 36.11], [-3.73, 5.68, 35.76], [-1.74, 5.8, 35.71], [-1.22, 7.92, 35.33], [-4.63, 4.16, 34.92], [2.88, 6.56, 46.45], [-3.73, 2.78, 45.83], [-1.24, 5.03, 45.55], [0.74, 4.85, 45.62], [-1.22, 1.47, 45.14], [-2.14, 3.44, 44.58], [2.86, 8.01, 44.04], [-3.71, 4.43, 43.5], [3.79, 6.46, 43.11], [5.8, 6.49, 43.08], [-1.2, 3.14, 42.68], [-2.16, 4.97, 42.12], [0.34, 4.15, 41.59], [6.33, 5.99, 41.03], [3.78, 8.06, 40.62], [-1.75, 2.64, 40.62], [-1.2, 4.7, 40.21], [2.84, 6.55, 39.66], [0.33, 5.73, 39.14], [-1.21, 2.16, 38.56], [-3.73, 4.22, 38.17], [-1.72, 4.21, 38.16], [3.82, 6.28, 37.75], [2.83, 8.11, 37.21], [-2.15, 1.85, 36.66], [-1.16, 3.8, 36.1], [1.32, 5.73, 35.77], [3.29, 5.81, 35.76], [3.76, 7.83, 35.29], [0.46, 4.22, 34.91], [0.37, 1.14, 46.45], [1.29, 2.78, 45.83], [3.77, 5.03, 45.55], [5.76, 4.85, 45.62], [-3.73, 6.88, 45.14], [2.88, 3.44, 44.58], [0.35, 2.59, 44.04], [1.31, 4.43, 43.5], [1.29, 1.04, 43.11], [-4.23, 6.49, 43.08], [3.81, 3.14, 42.68], [2.85, 4.97, 42.12], [5.36, 4.15, 41.59], [-3.7, 5.99, 41.03], [1.27, 2.64, 40.62], [3.27, 2.64, 40.62], [3.82, 4.7, 40.21], [0.33, 1.14, 39.65], [5.35, 5.73, 39.13], [-3.72, 7.58, 38.57], [1.29, 4.22, 38.17], [3.29, 4.22, 38.18], [-6.24, 6.29, 37.73], [0.33, 2.72, 37.19], [-4.66, 7.27, 36.66], [3.81, 3.79, 36.12], [6.31, 5.7, 35.62], [-6.75, 5.84, 35.68], [1.37, 2.51, 35.29], [5.34, 4.14, 34.86]], "largest_force_eV_per_A": 0.105}, "notes_on_the_results": {"warnings": ["The Fermi level has reached r²SCAN's own conduction band, whose carriers hold it back, so the barriers are less sure. The edges are read just behind the relaxed atoms.", "The joined cell has rearranged, moving an atom of Se in ZrSe₃ by 1.5 Å, and another search could end elsewhere.", "The crystals have begun to react or mix, and the values include that. These atoms have lost at least half of their shortest bonds to their own crystal, and are bonded to the other: 2 Se of ZrSe₃ (from Se to Ta)."]}, "run_times": ["structure search with the learned potential PET-MAD and D3 (186 atoms): 407 s on 16 vCPUs (AMD EPYC).", "r²SCAN+rVV10 potentials and edges of a bulk crystal in our DFT code (8 atoms): 10 s on 16 vCPUs (AMD EPYC).", "HSE06 band edges of a bulk crystal in our DFT code (8 atoms): 9 s on 16 vCPUs (AMD EPYC).", "r²SCAN+rVV10 relaxation of a slab in our DFT code, 3 runs (90 to 186 atoms): 44 to 1,100 s each on 16 vCPUs (AMD EPYC).", "r²SCAN+rVV10 single point of a slab in our DFT code (186 atoms): 515 s on 60 vCPUs (Intel Xeon).", "r²SCAN+rVV10 single point of a slab in our DFT code, 2 runs (90 to 96 atoms): 36 to 155 s each on 16 vCPUs (AMD EPYC)."]}